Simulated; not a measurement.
{"material": "P6₃/mmc Cr₂AlC(10-10) on I4₁/amd ScPO₄(100)", "family": "metals on semiconductors and insulators", "design": {"substrate": "ScPO4", "film": "Cr2AlC", "fit": 1}, "method": "One abrupt interface between two stoichiometric slabs in vacuum, at 0 K, with the film strained to the substrate. Indices are on the axes of each space group's standard setting. Each crystal was relaxed beforehand in r²SCAN+rVV10 in VASP. The learned potential PET-MAD ranked its faces and endings, and with D3 chose the arrangement, and but for magnetic metals and some other magnets set the film's thinning and inner displacements and each slab's far face, which DFT holds as they are. r²SCAN+rVV10 in our DFT code (PAW, 480 eV, dipole correction) relaxed up to 6 Å on each side of the interface, and the same atoms of each slab alone, for up to three pairs of endings. The values are those of the pair with the highest work of separation less the cost of its two cuts, which is the potential's less what the bare slabs gain in DFT. Band edges are those of the unstrained bulk crystals in HSE06, plus any spin–orbit shift from r²SCAN in VASP, lined up by the atoms' potentials in each slab's middle, and followed to the interface along any field there.", "check_against_measurements": {"summary": "The barriers were compared with published measurements on 249 pairs, whatever face was measured and with a pair's two barriers related by its measured gap, and were 0.45 eV off for electrons and 0.53 for holes (root mean square), with the largest misses on wide gaps. Their differences between two substrates under one metal beat predicting none, though for electrons only narrowly without the gaps of over 5 eV, but those between two metals on one substrate didn't: they were 0.44 eV off against 0.38, though 70% of those measured at 0.2 eV or more had the right sign. The works were compared with those of 62 pairs, mostly from liquid drops on ceramics or glass and then raised by 28% (the median by which the solid metals' calculated surface energies exceed their liquids' measured surface tensions), and were 0.76 J/m² too high on average, most of all on nitrides, SiC and diamond, and their differences were worse than predicting none (1.04 against 0.54 J/m²). The dipole is unchecked. Where two metals' barriers were calculated to differ by 0.65 eV or more, the measured difference was typically a third of that, so a ranking of metals is the calculation's, and may not hold in real contacts. The 25 electron barriers that were calculated at 0.6 eV or less, with 1.5 eV or more for holes, were 0.5 eV too low on average. About a fifth of the library was added after this comparison: most of its magnets, ordered alloys and semimetals, every crystal of over 24 atoms, and those with Pr, Nd or a noble gas. Eleven electron barriers with those metals, seven of them Cr's, were then 0.77 eV off, or 0.43 without Cr on BN, which was 2.2 eV too low. Three more were stopped unfinished.", "properties": {"electron barrier": {"bar": "missed, with an error in a change of substrate of 0.63 eV, against a bar of 0.40 and 1.31 for predicting no change", "least_change_taken_as_resolved": "0.65 eV"}, "hole barrier": {"bar": "missed, with an error in a change of substrate of 0.80 eV, against a bar of 0.40 and 1.71 for predicting no change", "least_change_taken_as_resolved": "0.8 eV"}}, "failed": {"a barrier's change between two metals on one substrate": "an error of 0.44 eV, against a bar of 0.40 and 0.38 for predicting no change", "work of separation": "an error in a change of 1.04 J/m², against a bar of 0.45 and 0.54 for predicting no change"}}, "known_limit": "Against measurements of liquid metals on crystals with a gap, this method's works of separation did worse than predicting no change. They are those of ideal, clean faces, and can be many times the measured ones, above all on diamond, SiC and nitrides.", "warnings": ["Cr₂AlC is taken to have no magnetic order, and so has no spin here, whether or not r²SCAN would give it a moment.", "Nothing tests how far the two crystals would react in time, or whether this interface could be grown. Other faces, endings or oxygen contents can give very different values."], "substrate": {"formula": "ScPO4", "space_group": "I4_1/amd", "lattice_lengths_A": [6.562, 6.562, 5.797], "face": "(100)", "cells_in_the_ending": 1, "outer_planes_before_relaxing": "O₂, Sc₂P₂O₄ at 1.2 Å, O₂ at 2.4 Å", "on_the_relaxed_bare_face": "each element's outermost atom lies at a depth of 0.0 Å for O, 1.1 Å for P and 1.2 Å for Sc", "hse06_gap_eV": 6.71, "r2scan_rvv10_gap_without_spin_orbit_coupling_eV": 5.22, "spin_orbit_coupling_included": false, "bare_ionisation_energy_eV": 9.12, "bare_electron_affinity_eV": 2.41}, "film": {"formula": "Cr2AlC", "space_group": "P6_3/mmc", "lattice_lengths_A": [2.824, 2.824, 12.603], "face": "(10-10)", "cells_in_the_ending": 1, "outer_planes_before_relaxing": "Al, Cr₂ at 0.8 Å, C₂ at 1.6 Å, Cr₂Al at 2.4 Å", "on_the_relaxed_bare_face": "each element's outermost atom lies at a depth of 0.0 Å for Al, 0.9 Å for Cr and 1.3 Å for C", "note": "The lattice lengths are the unstrained crystal's, and the bare levels the strained film's.", "bare_work_function_eV": 4.45}, "fit": "2 cells of Cr₂AlC(10-10) on 2 of ScPO₄(100), with [1-210] along [001], in 76.1 Å² and 224 atoms; the film is strained by +4.1% and +2.6% in the plane and −1.1% along its normal", "values": {"electron_barrier_eV": 1.84, "hole_barrier_eV": 4.87, "work_of_separation_J_per_m2": 0.51, "shortest_distance_across_A": 2.06, "interface_dipole_eV": 0.2}, "standard_errors": {}, "definitions": {"electron_barrier_eV": "The substrate's conduction edge less the Fermi level.", "hole_barrier_eV": "The Fermi level less the substrate's valence edge.", "work_of_separation_J_per_m2": "The energy to part the interface into two relaxed slabs, with the film still strained.", "shortest_distance_across_A": "The shortest distance between an atom of the substrate and one of the film.", "interface_dipole_eV": "How far joining raises the film's levels against the substrate's, from where a common vacuum level puts them."}, "search": ["the learned potential PET-MAD, with D3's dispersion, relaxed 32 placings, and has a work of separation of 0.63 J/m² for this one", "ScPO₄ ends, before relaxing and in one cell of its face, in O₂, Sc₂P₂O₄ at 1.2 Å, O₂ at 2.4 Å", "Cr₂AlC ends, before relaxing and in one cell of its face, in Al, Cr₂ at 0.8 Å, C₂ at 1.6 Å, Cr₂Al at 2.4 Å"], "other_endings": [], "bonding": "shortest distance across 2.06 Å (Cr–O, the film's atom first); contacts within 1.17 times their covalent radii and 0.7 Å of both atoms' shortest: Cr–O 2.6 per nm² at 2.06–2.07 Å, Cr–Sc 2.6 per nm² at 3.33 Å", "structure": {"cell_A": [[5.797, 0.0, 0.0], [0.0, 13.124, 0.0], [0.0, 0.0, 46.08]], "symbols": "O O Sc Sc P P O O O O O O O O Sc Sc P P O O O O O O O O Sc Sc P P O O O O O O O O Sc Sc P P O O O O O O O O Sc Sc P P O O O O O O O O Sc Sc P P O O O O O O O O Sc Sc P P O O O O O O O O Sc Sc P P O O O O O O O O Sc Sc P P O O O O O O O O Sc Sc P P O O O O O O O O Sc Sc P P O O O O O O O O Sc Sc P P O O O O O O Al Cr Cr C C Cr Cr Al Cr Cr Al C C Cr Cr Al Cr Cr Al C C Cr Cr Al Cr Cr Al C C Cr Cr Al Cr Cr Al C C Cr Cr Al Al Cr Cr C C Cr Cr Al Cr Cr Al C C Cr Cr Al Cr Cr Al C C Cr Cr Al Cr Cr Al C C Cr Cr Al Cr Cr Al C C Cr Cr Al", "substrate_atoms": 144, "positions_from_the_learned_potential_A": [[4.74, 3.28, 6.88], [5.4, 6.56, 6.88], [1.36, 13.12, 8.12], [2.99, 3.28, 8.13], [5.79, 3.28, 7.97], [4.35, 6.56, 7.97], [1.02, 2.11, 7.95], [3.33, 1.17, 7.95], [1.02, 4.45, 7.95], [3.33, 5.39, 7.95], [5.25, 6.56, 9.25], [4.89, 3.28, 9.25], [1.91, 13.12, 10.15], [2.43, 3.28, 10.15], [4.37, 3.28, 11.33], [5.78, 0.0, 11.33], [2.89, 13.12, 11.34], [1.45, 3.28, 11.34], [3.86, 5.37, 11.34], [0.48, 4.47, 11.34], [3.86, 1.19, 11.34], [0.48, 2.09, 11.34], [2.42, 3.28, 12.52], [1.93, 0.0, 12.52], [4.83, 3.28, 13.43], [5.32, 0.0, 13.43], [1.45, 0.0, 14.62], [2.9, 3.28, 14.62], [0.0, 3.28, 14.62], [4.35, 0.0, 14.62], [0.97, 2.1, 14.62], [3.38, 1.19, 14.62], [0.97, 4.47, 14.62], [3.38, 5.38, 14.62], [5.32, 0.0, 15.81], [4.83, 3.28, 15.81], [1.93, 0.0, 16.71], [2.42, 3.28, 16.71], [4.35, 3.28, 17.9], [0.0, 0.0, 17.9], [2.9, 0.0, 17.9], [1.45, 3.28, 17.9], [3.87, 5.38, 17.9], [0.48, 4.47, 17.9], [3.87, 1.19, 17.9], [0.48, 2.1, 17.9], [2.42, 3.28, 19.09], [1.93, 0.0, 19.09], [4.83, 3.28, 20.0], [5.32, 0.0, 20.0], [1.46, 0.01, 21.11], [2.89, 3.28, 21.11], [5.8, 3.27, 21.18], [4.35, 0.02, 21.18], [0.98, 2.09, 21.16], [3.37, 1.19, 21.16], [0.96, 4.46, 21.22], [3.39, 5.36, 21.21], [5.31, 0.08, 22.39], [4.83, 3.2, 22.39], [1.97, 0.06, 23.29], [2.38, 3.22, 23.29], [4.29, 3.38, 24.42], [0.07, 13.02, 24.42], [2.92, 13.08, 24.48], [1.44, 3.32, 24.49], [3.93, 5.42, 24.51], [0.39, 4.43, 24.4], [3.77, 1.24, 24.76], [0.59, 2.03, 24.76], [2.42, 3.54, 25.64], [1.85, 6.52, 25.62], [4.74, 9.84, 6.88], [5.4, 0.0, 6.88], [1.36, 6.56, 8.12], [2.99, 9.84, 8.13], [5.79, 9.84, 7.97], [4.35, 13.12, 7.97], [1.02, 8.67, 7.95], [3.33, 7.73, 7.95], [1.02, 11.01, 7.95], [3.33, 11.96, 7.95], [5.25, 13.12, 9.25], [4.89, 9.84, 9.25], [1.91, 6.56, 10.15], [2.43, 9.84, 10.15], [4.37, 9.84, 11.33], [5.78, 6.56, 11.33], [2.89, 6.56, 11.34], [1.45, 9.84, 11.34], [3.86, 11.94, 11.34], [0.48, 11.03, 11.34], [3.86, 7.75, 11.34], [0.48, 8.65, 11.34], [2.42, 9.84, 12.52], [1.93, 6.56, 12.52], [4.83, 9.84, 13.43], [5.32, 6.56, 13.43], [1.45, 6.56, 14.62], [2.9, 9.84, 14.62], [0.0, 9.84, 14.62], [4.35, 6.56, 14.62], [0.97, 8.66, 14.62], [3.38, 7.75, 14.62], [0.97, 11.03, 14.62], [3.38, 11.94, 14.62], [5.32, 6.56, 15.81], [4.83, 9.84, 15.81], [1.93, 6.56, 16.71], [2.42, 9.84, 16.71], [4.35, 9.84, 17.9], [0.0, 6.56, 17.9], [2.9, 6.56, 17.9], [1.45, 9.84, 17.9], [3.87, 11.94, 17.9], [0.48, 11.03, 17.9], [3.87, 7.75, 17.9], [0.48, 8.66, 17.9], [2.42, 9.84, 19.09], [1.93, 6.56, 19.09], [4.83, 9.84, 20.0], [5.32, 6.56, 20.0], [1.47, 6.57, 21.13], [2.89, 9.84, 21.13], [0.0, 9.84, 21.17], [4.35, 6.56, 21.17], [0.98, 8.66, 21.17], [3.37, 7.74, 21.17], [0.96, 11.04, 21.21], [3.39, 11.95, 21.22], [5.33, 6.59, 22.36], [4.82, 9.82, 22.36], [1.99, 6.59, 23.26], [2.36, 9.81, 23.26], [4.27, 9.81, 24.36], [0.09, 6.59, 24.36], [2.89, 6.57, 24.52], [1.47, 9.83, 24.53], [3.96, 11.97, 24.38], [0.43, 10.98, 24.52], [3.91, 7.74, 24.58], [0.44, 8.66, 24.59], [2.51, 9.88, 25.62], [1.94, 12.87, 25.64], [3.64, 8.19, 39.2], [5.09, 10.28, 38.35], [5.09, 6.09, 38.35], [3.64, 4.88, 37.94], [3.64, 11.49, 37.94], [5.09, 12.45, 37.03], [5.09, 3.92, 37.03], [5.09, 8.19, 36.9], [3.64, 10.38, 36.21], [3.64, 6.0, 36.21], [3.64, 1.63, 36.44], [5.09, 4.88, 35.43], [5.09, 11.5, 35.43], [0.74, 12.58, 34.63], [0.74, 3.79, 34.63], [0.74, 8.19, 34.56], [5.09, 10.38, 33.82], [5.09, 6.0, 33.82], [5.09, 1.63, 33.89], [3.64, 4.91, 33.05], [3.64, 11.47, 33.05], [5.09, 12.56, 32.27], [5.09, 3.82, 32.27], [5.09, 8.19, 32.14], [3.64, 10.36, 31.45], [3.63, 6.02, 31.45], [3.62, 1.62, 31.56], [5.09, 4.93, 30.66], [5.09, 11.44, 30.66], [0.74, 12.57, 29.88], [0.74, 3.8, 29.89], [0.74, 8.19, 29.62], [5.09, 10.51, 29.06], [5.09, 5.87, 29.05], [5.09, 1.62, 29.31], [3.65, 4.92, 28.14], [3.65, 11.48, 28.14], [5.11, 12.7, 27.77], [5.07, 3.67, 27.78], [3.76, 1.57, 26.91], [0.74, 8.19, 39.2], [2.19, 10.28, 38.35], [2.19, 6.09, 38.35], [0.74, 4.88, 37.94], [0.74, 11.49, 37.94], [2.19, 12.45, 37.03], [2.19, 3.92, 37.03], [2.19, 8.19, 36.9], [0.74, 10.38, 36.21], [0.74, 6.0, 36.21], [0.74, 1.63, 36.44], [2.19, 4.88, 35.43], [2.19, 11.5, 35.43], [3.64, 12.58, 34.63], [3.64, 3.79, 34.63], [3.64, 8.19, 34.56], [2.19, 10.38, 33.82], [2.19, 6.0, 33.82], [2.19, 1.63, 33.89], [0.74, 4.91, 33.05], [0.74, 11.47, 33.05], [2.19, 12.56, 32.27], [2.19, 3.82, 32.27], [2.19, 8.19, 32.14], [0.75, 10.36, 31.45], [0.74, 6.02, 31.45], [0.75, 1.62, 31.57], [2.19, 4.92, 30.66], [2.19, 11.45, 30.66], [3.65, 12.57, 29.89], [3.64, 3.81, 29.88], [3.63, 8.19, 29.62], [2.19, 10.54, 29.04], [2.19, 5.84, 29.04], [2.19, 1.62, 29.19], [0.73, 4.89, 28.15], [0.73, 11.46, 28.14], [2.18, 12.66, 27.66], [2.2, 3.71, 27.67], [0.62, 1.67, 26.92]], "relaxed_positions_A": [[4.74, 3.28, 6.88], [5.4, 6.56, 6.88], [1.36, 13.12, 8.12], [2.99, 3.28, 8.13], [5.79, 3.28, 7.97], [4.35, 6.56, 7.97], [1.02, 2.11, 7.95], [3.33, 1.17, 7.95], [1.02, 4.45, 7.95], [3.33, 5.39, 7.95], [5.25, 6.56, 9.25], [4.89, 3.28, 9.25], [1.91, 13.12, 10.15], [2.43, 3.28, 10.15], [4.37, 3.28, 11.33], [5.78, 0.0, 11.33], [2.89, 13.12, 11.34], [1.45, 3.28, 11.34], [3.86, 5.37, 11.34], [0.48, 4.47, 11.34], [3.86, 1.19, 11.34], [0.48, 2.09, 11.34], [2.42, 3.28, 12.52], [1.93, 0.0, 12.52], [4.83, 3.28, 13.43], [5.32, 0.0, 13.43], [1.45, 0.0, 14.62], [2.9, 3.28, 14.62], [0.0, 3.28, 14.62], [4.35, 0.0, 14.62], [0.97, 2.1, 14.62], [3.38, 1.19, 14.62], [0.97, 4.47, 14.62], [3.38, 5.38, 14.62], [5.32, 0.0, 15.81], [4.83, 3.28, 15.81], [1.93, 0.0, 16.71], [2.42, 3.28, 16.71], [4.35, 3.28, 17.9], [0.0, 0.0, 17.9], [2.9, 0.0, 17.9], [1.45, 3.28, 17.9], [3.87, 5.38, 17.9], [0.48, 4.47, 17.9], [3.87, 1.19, 17.9], [0.48, 2.1, 17.9], [2.42, 3.28, 19.09], [1.93, 0.0, 19.09], [4.83, 3.28, 20.0], [5.32, 0.0, 20.0], [1.45, 0.01, 21.17], [2.9, 3.27, 21.17], [5.8, 3.27, 21.19], [4.35, 0.01, 21.19], [0.99, 2.1, 21.16], [3.36, 1.19, 21.16], [0.97, 4.47, 21.2], [3.39, 5.37, 21.2], [5.32, 0.06, 22.38], [4.83, 3.22, 22.38], [1.95, 0.01, 23.26], [2.4, 3.27, 23.26], [4.29, 3.38, 24.5], [0.06, 13.02, 24.5], [2.92, 13.07, 24.45], [1.43, 3.33, 24.45], [3.93, 5.43, 24.53], [0.39, 4.45, 24.36], [3.77, 1.22, 24.66], [0.58, 2.05, 24.65], [2.4, 3.55, 25.61], [1.84, 6.55, 25.64], [4.74, 9.84, 6.88], [5.4, 0.0, 6.88], [1.36, 6.56, 8.12], [2.99, 9.84, 8.13], [5.79, 9.84, 7.97], [4.35, 13.12, 7.97], [1.02, 8.67, 7.95], [3.33, 7.73, 7.95], [1.02, 11.01, 7.95], [3.33, 11.96, 7.95], [5.25, 13.12, 9.25], [4.89, 9.84, 9.25], [1.91, 6.56, 10.15], [2.43, 9.84, 10.15], [4.37, 9.84, 11.33], [5.78, 6.56, 11.33], [2.89, 6.56, 11.34], [1.45, 9.84, 11.34], [3.86, 11.94, 11.34], [0.48, 11.03, 11.34], [3.86, 7.75, 11.34], [0.48, 8.65, 11.34], [2.42, 9.84, 12.52], [1.93, 6.56, 12.52], [4.83, 9.84, 13.43], [5.32, 6.56, 13.43], [1.45, 6.56, 14.62], [2.9, 9.84, 14.62], [0.0, 9.84, 14.62], [4.35, 6.56, 14.62], [0.97, 8.66, 14.62], [3.38, 7.75, 14.62], [0.97, 11.03, 14.62], [3.38, 11.94, 14.62], [5.32, 6.56, 15.81], [4.83, 9.84, 15.81], [1.93, 6.56, 16.71], [2.42, 9.84, 16.71], [4.35, 9.84, 17.9], [0.0, 6.56, 17.9], [2.9, 6.56, 17.9], [1.45, 9.84, 17.9], [3.87, 11.94, 17.9], [0.48, 11.03, 17.9], [3.87, 7.75, 17.9], [0.48, 8.66, 17.9], [2.42, 9.84, 19.09], [1.93, 6.56, 19.09], [4.83, 9.84, 20.0], [5.32, 6.56, 20.0], [1.47, 6.56, 21.19], [2.88, 9.84, 21.19], [-0.0, 9.84, 21.18], [4.35, 6.57, 21.19], [0.98, 8.66, 21.17], [3.37, 7.75, 21.17], [0.96, 11.04, 21.2], [3.38, 11.94, 21.2], [5.34, 6.59, 22.37], [4.81, 9.81, 22.37], [1.99, 6.59, 23.27], [2.36, 9.81, 23.27], [4.28, 9.82, 24.42], [0.07, 6.58, 24.42], [2.88, 6.58, 24.55], [1.47, 9.82, 24.55], [3.96, 11.95, 24.35], [0.42, 10.97, 24.53], [3.91, 7.75, 24.58], [0.44, 8.65, 24.58], [2.51, 9.86, 25.64], [1.95, 12.85, 25.61], [3.63, 8.19, 39.19], [5.08, 10.28, 38.34], [5.08, 6.09, 38.34], [3.63, 4.88, 37.93], [3.63, 11.49, 37.93], [5.08, 12.46, 37.02], [5.08, 3.92, 37.02], [5.08, 8.19, 36.88], [3.64, 10.38, 36.2], [3.63, 6.0, 36.2], [3.63, 1.63, 36.43], [5.08, 4.88, 35.42], [5.08, 11.5, 35.42], [0.73, 12.59, 34.62], [0.73, 3.8, 34.62], [0.73, 8.19, 34.55], [5.09, 10.38, 33.81], [5.08, 6.0, 33.81], [5.08, 1.63, 33.88], [3.63, 4.91, 33.04], [3.63, 11.47, 33.04], [5.08, 12.56, 32.23], [5.08, 3.83, 32.23], [5.08, 8.19, 32.1], [3.63, 10.38, 31.44], [3.63, 6.0, 31.44], [3.61, 1.63, 31.55], [5.08, 4.94, 30.62], [5.08, 11.44, 30.62], [0.74, 12.56, 29.86], [0.73, 3.81, 29.87], [0.74, 8.19, 29.52], [5.09, 10.5, 28.98], [5.08, 5.88, 28.99], [5.08, 1.63, 29.31], [3.62, 4.92, 28.09], [3.64, 11.51, 28.1], [5.11, 12.68, 27.72], [5.05, 3.7, 27.73], [3.81, 1.58, 26.93], [0.73, 8.19, 39.19], [2.18, 10.28, 38.34], [2.18, 6.09, 38.34], [0.73, 4.88, 37.93], [0.73, 11.49, 37.93], [2.18, 12.46, 37.02], [2.18, 3.92, 37.02], [2.18, 8.19, 36.88], [0.74, 10.38, 36.2], [0.73, 6.0, 36.2], [0.73, 1.63, 36.43], [2.18, 4.88, 35.42], [2.18, 11.5, 35.42], [3.63, 12.59, 34.62], [3.63, 3.8, 34.62], [3.63, 8.19, 34.55], [2.19, 10.38, 33.81], [2.18, 6.0, 33.81], [2.18, 1.63, 33.88], [0.73, 4.91, 33.04], [0.73, 11.47, 33.04], [2.18, 12.55, 32.24], [2.18, 3.83, 32.24], [2.18, 8.19, 32.1], [0.74, 10.38, 31.44], [0.73, 6.0, 31.44], [0.76, 1.63, 31.55], [2.18, 4.94, 30.63], [2.19, 11.44, 30.63], [3.64, 12.57, 29.87], [3.63, 3.82, 29.86], [3.62, 8.19, 29.52], [2.19, 10.53, 28.97], [2.17, 5.85, 28.98], [2.18, 1.63, 29.2], [0.72, 4.87, 28.1], [0.74, 11.47, 28.09], [2.18, 12.71, 27.66], [2.18, 3.67, 27.66], [0.56, 1.68, 26.94]], "largest_force_eV_per_A": 0.07}, "run_times": ["structure search with the learned potential PET-MAD and D3 (224 atoms): 747 s on 16 vCPUs (AMD EPYC).", "r²SCAN+rVV10 potentials and edges of a bulk crystal in our DFT code (12 atoms): 5 s on 16 vCPUs (AMD EPYC).", "HSE06 band edges of a bulk crystal in our DFT code (12 atoms): 14 s on 16 vCPUs (AMD EPYC).", "r²SCAN+rVV10 relaxation of a slab in our DFT code, 3 runs (80 to 224 atoms): 89 to 2,030 s each on 16 vCPUs (AMD EPYC, Intel Xeon).", "r²SCAN+rVV10 single point of a slab in our DFT code (224 atoms): 496 s on 60 vCPUs (Intel Xeon).", "r²SCAN+rVV10 single point of a slab in our DFT code, 2 runs (80 to 144 atoms): 42 to 185 s each on 16 vCPUs (AMD EPYC, Intel Xeon)."]}